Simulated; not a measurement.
{"material": "P-6m2 MoP(10-10) on Ia-3 In₂O₃(100)", "family": "metals on semiconductors and insulators", "design": {"substrate": "In2O3", "film": "MoP", "fit": 1}, "method": "One abrupt interface between two stoichiometric slabs in vacuum, at 0 K, with the film strained to the substrate. Indices are on the axes of each space group's standard setting. Each crystal was relaxed beforehand in r²SCAN+rVV10 in VASP. The learned potential PET-MAD ranked its faces and endings, and with D3 chose the arrangement, and but for magnetic metals and some other magnets set the film's thinning and inner displacements and each slab's far face, which DFT holds as they are. r²SCAN+rVV10 in our DFT code (PAW, 480 eV, dipole correction) relaxed up to 6 Å on each side of the interface, and the same atoms of each slab alone, for up to three pairs of endings. The values are those of the pair with the highest work of separation less the cost of its two cuts, which is the potential's less what the bare slabs gain in DFT. Band edges are those of the unstrained bulk crystals in HSE06, plus any spin–orbit shift from r²SCAN in VASP, lined up by the atoms' potentials in each slab's middle, and followed to the interface along any field there.", "check_against_measurements": {"summary": "The barriers were compared with published measurements on 249 pairs, whatever face was measured and with a pair's two barriers related by its measured gap, and were 0.45 eV off for electrons and 0.53 for holes (root mean square), with the largest misses on wide gaps. Their differences between two substrates under one metal beat predicting none, though for electrons only narrowly without the gaps of over 5 eV, but those between two metals on one substrate didn't: they were 0.44 eV off against 0.38, though 70% of those measured at 0.2 eV or more had the right sign. The works were compared with those of 62 pairs, mostly from liquid drops on ceramics or glass and then raised by 28% (the median by which the solid metals' calculated surface energies exceed their liquids' measured surface tensions), and were 0.76 J/m² too high on average, most of all on nitrides, SiC and diamond, and their differences were worse than predicting none (1.04 against 0.54 J/m²). The dipole is unchecked. Where two metals' barriers were calculated to differ by 0.65 eV or more, the measured difference was typically a third of that, so a ranking of metals is the calculation's, and may not hold in real contacts. The 25 electron barriers that were calculated at 0.6 eV or less, with 1.5 eV or more for holes, were 0.5 eV too low on average. About a fifth of the library was added after this comparison: most of its magnets, ordered alloys and semimetals, every crystal of over 24 atoms, and those with Pr, Nd or a noble gas. Eleven electron barriers with those metals, seven of them Cr's, were then 0.77 eV off, or 0.43 without Cr on BN, which was 2.2 eV too low. Three more were stopped unfinished.", "properties": {"electron barrier": {"bar": "missed, with an error in a change of substrate of 0.63 eV, against a bar of 0.40 and 1.31 for predicting no change", "least_change_taken_as_resolved": "0.65 eV"}, "hole barrier": {"bar": "missed, with an error in a change of substrate of 0.80 eV, against a bar of 0.40 and 1.71 for predicting no change", "least_change_taken_as_resolved": "0.8 eV"}}, "failed": {"a barrier's change between two metals on one substrate": "an error of 0.44 eV, against a bar of 0.40 and 0.38 for predicting no change", "work of separation": "an error in a change of 1.04 J/m², against a bar of 0.45 and 0.54 for predicting no change"}}, "known_limit": "Against measurements of liquid metals on crystals with a gap, this method's works of separation did worse than predicting no change. They are those of ideal, clean faces, and can be many times the measured ones, above all on diamond, SiC and nitrides.", "warnings": ["Only those faces of In₂O₃ that have small cells were tried, so it may have one of lower energy.", "Nothing tests how far the two crystals would react in time, or whether this interface could be grown. Other faces, endings or oxygen contents can give very different values."], "caution": "Some of these results are doubtful; see the notes after them.", "substrate": {"formula": "In2O3", "space_group": "Ia-3", "lattice_lengths_A": [10.15, 10.15, 10.15], "face": "(100)", "cells_in_the_ending": 1, "outer_planes_before_relaxing": "O₂, In₂ at 1.2 Å, In₂ at 1.5 Å, O₆ at 2.3 Å (the cut goes through a plane of O₈, and leaves it partly filled, with O₂)", "on_the_relaxed_bare_face": "each element's outermost atom lies at a depth of 0.0 Å for O and 1.2 Å for In", "hse06_gap_eV": 2.6, "r2scan_rvv10_gap_without_spin_orbit_coupling_eV": 1.61, "spin_orbit_coupling_included": true, "bare_ionisation_energy_eV": 8.41, "bare_electron_affinity_eV": 5.81}, "film": {"formula": "MoP", "space_group": "P-6m2", "lattice_lengths_A": [3.229, 3.229, 3.18], "face": "(10-10)", "cells_in_the_ending": 1, "outer_planes_before_relaxing": "P, Mo at 0.9 Å, P at 2.8 Å", "on_the_relaxed_bare_face": "each element's outermost atom lies at a depth of 0.0 Å for P and 1.0 Å for Mo", "note": "The lattice lengths are the unstrained crystal's, and the bare levels the strained film's.", "bare_work_function_eV": 5.42}, "fit": "10 cells of MoP(10-10) on 1 of In₂O₃(100), with [1-211] along [001], in 103.0 Å² and 260 atoms; the film is strained by +0.9% and −0.6% in the plane and −0.2% along its normal", "values": {"electron_barrier_eV": -0.07, "hole_barrier_eV": 2.67, "work_of_separation_J_per_m2": 1.35, "shortest_distance_across_A": 1.57, "interface_dipole_eV": -0.32}, "standard_errors": {"electron_barrier_eV": 0.2, "hole_barrier_eV": 0.2, "interface_dipole_eV": 0.2}, "definitions": {"electron_barrier_eV": "The substrate's conduction edge less the Fermi level.", "hole_barrier_eV": "The Fermi level less the substrate's valence edge.", "work_of_separation_J_per_m2": "The energy to part the interface into two relaxed slabs, with the film still strained.", "shortest_distance_across_A": "The shortest distance between an atom of the substrate and one of the film.", "interface_dipole_eV": "How far joining raises the film's levels against the substrate's, from where a common vacuum level puts them.", "standard_errors": "Rough allowances for tied endings, a field in a slab, charge in r²SCAN's bands or a semimetal's gap on the k-mesh. They aren't statistical, and leave out the method's own error."}, "search": ["the learned potential PET-MAD, with D3's dispersion, relaxed 64 placings of 2 pairs of endings, and has a work of separation of 1.64 J/m² for this one", "In₂O₃ ends, before relaxing and in one cell of its face, in O₂, In₂ at 1.2 Å, In₂ at 1.5 Å, O₆ at 2.3 Å (the cut goes through a plane of O₈, and leaves it partly filled, with O₂)", "MoP ends, before relaxing and in one cell of its face, in P, Mo at 0.9 Å, P at 2.8 Å"], "other_endings": ["in the same DFT with In₂O₃ ending in O, In₂ at 1.2 Å, In₂ at 1.5 Å, O₇ at 2.4 Å (the cut goes through a plane of O₈, and leaves it partly filled, with O), which ranks 0.24 J/m² behind: electron barrier 1.04 eV, hole barrier 1.57 eV, dipole −0.35 eV and work of separation 1.26 J/m², with a bare ionisation energy of 7.34 eV for In₂O₃ and P–O nearest across (its joined cell's furthest atom, of O, moved 2.55 Å; less sure, for a field in a slab, states deep in a bare slab's gap, a rearranged joined cell and the start of a reaction or of mixing)"], "bonding": "shortest distance across 1.57 Å (P–O, the film's atom first); contacts within 1.17 times their covalent radii and 0.7 Å of both atoms' shortest: P–O 1.9 per nm² at 1.57–1.58 Å, P–In 2.9 per nm² at 2.53–2.67 Å", "structure": {"cell_A": [[10.15, 0.0, 0.0], [0.0, 10.15, 0.0], [0.0, 0.0, 50.4]], "symbols": "O O In In In In O O O O O O O O O O In In In In In In In In O O O O O O O O O O O O In In In In In In In In O O O O O O O O O O O O In In In In In In In In O O O O O O O O O O O O In In In In In In In In O O O O O O O O O O O O In In In In In In In In O O O O O O O O O O O O In In In In In In In In O O O O O O O O O O O O In In In In In In In In O O O O O O O O O O In In In In O O Mo P Mo P Mo P Mo P Mo P Mo P Mo P Mo P Mo P Mo P Mo P Mo P Mo P Mo P Mo P Mo P Mo P Mo P Mo P Mo P Mo P Mo P Mo P Mo P Mo P Mo P Mo P Mo P Mo P Mo P Mo P Mo P Mo P Mo P Mo P Mo P Mo P Mo P Mo P Mo P Mo P Mo P Mo P Mo P Mo P Mo P Mo P Mo P Mo P Mo P", "substrate_atoms": 160, "positions_from_the_learned_potential_A": [[8.84, 6.26, 7.42], [6.41, 3.89, 7.42], [5.58, 2.58, 8.63], [9.66, 7.57, 8.63], [2.54, 10.15, 9.18], [7.62, 5.08, 8.65], [1.37, 8.39, 9.32], [8.96, 3.63, 9.67], [6.27, 6.53, 9.66], [3.72, 1.76, 9.33], [8.68, 9.07, 9.69], [6.56, 1.08, 9.69], [6.18, 3.77, 10.27], [1.16, 1.14, 10.17], [9.04, 6.38, 10.27], [3.92, 9.01, 10.18], [7.53, 7.68, 10.93], [7.7, 2.47, 10.94], [2.54, 2.45, 11.09], [2.54, 7.7, 11.09], [5.19, 0.32, 11.04], [9.93, 4.76, 11.12], [10.04, 9.84, 11.04], [5.3, 5.39, 11.12], [9.04, 1.22, 12.04], [3.9, 3.89, 11.95], [6.19, 8.94, 12.04], [1.18, 6.27, 11.95], [3.56, 1.08, 12.34], [1.52, 9.07, 12.34], [6.69, 6.25, 12.47], [8.54, 3.91, 12.47], [3.91, 6.62, 12.29], [6.31, 1.55, 12.49], [8.92, 8.61, 12.49], [1.17, 3.53, 12.29], [2.54, 5.07, 13.2], [7.61, 0.0, 13.25], [9.8, 2.53, 13.57], [0.31, 7.62, 13.56], [5.43, 7.62, 13.57], [4.77, 2.53, 13.56], [7.61, 5.08, 13.95], [2.54, 0.0, 13.92], [6.28, 3.51, 14.67], [3.87, 8.58, 14.67], [1.2, 1.57, 14.67], [8.95, 6.64, 14.67], [6.64, 9.04, 14.76], [8.58, 1.11, 14.76], [3.51, 3.96, 14.76], [1.57, 6.19, 14.76], [1.11, 8.95, 15.13], [6.19, 6.28, 15.13], [3.96, 1.2, 15.13], [9.04, 3.87, 15.13], [2.54, 2.54, 16.1], [2.54, 7.61, 16.1], [7.61, 7.61, 16.1], [7.61, 2.54, 16.1], [0.0, 5.42, 16.1], [5.08, 9.81, 16.1], [5.08, 4.73, 16.1], [0.0, 0.34, 16.1], [3.96, 6.28, 17.07], [9.04, 8.95, 17.07], [1.11, 3.87, 17.07], [6.19, 1.2, 17.07], [8.58, 6.19, 17.44], [6.64, 3.96, 17.44], [1.57, 1.11, 17.44], [3.51, 9.04, 17.44], [8.95, 1.57, 17.53], [1.2, 6.64, 17.53], [3.87, 3.51, 17.53], [6.28, 8.58, 17.53], [7.61, 0.0, 18.3], [2.54, 5.08, 18.3], [4.73, 7.61, 18.64], [5.42, 2.54, 18.64], [0.34, 2.54, 18.64], [9.81, 7.61, 18.64], [2.54, 0.0, 18.98], [7.61, 5.08, 18.98], [1.2, 8.58, 19.75], [8.95, 3.51, 19.75], [6.28, 6.64, 19.75], [3.87, 1.57, 19.75], [1.57, 3.96, 19.84], [3.51, 6.19, 19.84], [8.58, 9.04, 19.84], [6.64, 1.11, 19.84], [6.19, 3.87, 20.21], [1.11, 1.2, 20.21], [9.04, 6.28, 20.21], [3.96, 8.95, 20.21], [7.61, 7.61, 21.18], [7.61, 2.54, 21.18], [2.54, 2.54, 21.18], [2.54, 7.61, 21.18], [5.08, 0.34, 21.18], [0.0, 4.73, 21.18], [0.0, 9.81, 21.18], [5.08, 5.42, 21.18], [9.04, 1.2, 22.15], [3.96, 3.87, 22.15], [6.19, 8.95, 22.15], [1.11, 6.28, 22.15], [3.51, 1.11, 22.51], [1.57, 9.04, 22.51], [6.64, 6.19, 22.51], [8.58, 3.96, 22.51], [3.87, 6.64, 22.6], [6.28, 1.57, 22.6], [8.95, 8.58, 22.6], [1.2, 3.51, 22.6], [2.54, 5.07, 23.32], [7.61, 10.15, 23.34], [9.84, 2.51, 23.7], [0.36, 7.62, 23.7], [5.38, 7.63, 23.72], [4.72, 2.52, 23.7], [7.61, 5.08, 24.06], [2.55, 10.14, 24.04], [6.25, 3.52, 24.98], [3.84, 8.58, 24.85], [1.24, 1.55, 24.79], [8.96, 6.65, 24.97], [6.58, 9.08, 24.89], [8.64, 1.07, 24.87], [3.46, 3.92, 24.85], [1.61, 6.21, 24.83], [1.08, 8.95, 25.25], [6.24, 6.28, 25.34], [4.03, 1.17, 25.25], [8.98, 3.88, 25.31], [2.64, 2.39, 26.3], [2.45, 7.73, 26.33], [7.64, 7.8, 26.18], [7.57, 2.36, 26.15], [0.13, 5.36, 26.11], [5.03, 9.8, 26.34], [4.92, 4.78, 26.13], [0.05, 0.33, 26.27], [3.99, 6.34, 27.17], [8.94, 9.08, 27.21], [1.12, 3.75, 27.11], [6.28, 1.11, 27.21], [1.54, 1.07, 27.56], [3.56, 9.01, 27.67], [8.88, 1.74, 27.7], [1.11, 6.56, 27.5], [3.91, 3.58, 27.58], [6.36, 8.46, 27.77], [7.63, 0.04, 28.42], [2.47, 5.05, 28.06], [4.69, 7.66, 28.75], [0.41, 2.44, 28.65], [0.04, 4.51, 29.5], [3.11, 6.11, 29.71], [5.89, 1.75, 42.98], [6.91, 3.78, 42.28], [7.42, 2.26, 40.38], [8.43, 4.28, 39.45], [5.9, 1.75, 37.59], [6.91, 3.77, 36.66], [7.42, 2.25, 34.81], [8.44, 4.28, 33.87], [8.9, 2.73, 32.1], [6.91, 3.76, 31.01], [2.85, 0.73, 42.98], [3.86, 2.76, 42.28], [4.37, 1.24, 40.38], [5.39, 3.27, 39.45], [2.85, 0.73, 37.59], [3.87, 2.76, 36.66], [4.38, 1.24, 34.82], [5.4, 3.25, 33.89], [5.89, 1.75, 32.07], [3.87, 2.76, 31.03], [9.95, 9.87, 42.98], [0.82, 1.75, 42.28], [1.33, 0.23, 40.38], [2.34, 2.25, 39.45], [9.96, 9.87, 37.59], [0.82, 1.74, 36.66], [1.32, 0.22, 34.82], [2.35, 2.23, 33.9], [2.87, 0.73, 32.09], [0.81, 1.75, 31.09], [6.91, 8.85, 42.98], [7.92, 0.73, 42.28], [8.43, 9.36, 40.38], [9.45, 1.24, 39.45], [6.91, 8.85, 37.59], [7.93, 0.73, 36.66], [8.42, 9.35, 34.81], [9.44, 1.22, 33.88], [9.95, 9.84, 32.08], [7.91, 0.67, 30.98], [4.88, 4.79, 42.98], [5.89, 6.82, 42.28], [6.4, 5.3, 40.38], [7.42, 7.33, 39.45], [4.88, 4.79, 37.59], [5.9, 6.82, 36.66], [6.41, 5.29, 34.81], [7.42, 7.31, 33.87], [7.93, 5.8, 32.06], [5.87, 6.82, 31.04], [1.83, 3.78, 42.98], [2.85, 5.81, 42.28], [3.36, 4.29, 40.38], [4.37, 6.31, 39.45], [1.84, 3.78, 37.59], [2.85, 5.8, 36.66], [3.36, 4.28, 34.81], [4.39, 6.32, 33.91], [4.91, 4.76, 32.13], [2.87, 5.85, 31.25], [8.94, 2.76, 42.98], [9.95, 4.79, 42.28], [0.31, 3.27, 40.38], [1.33, 5.3, 39.45], [8.94, 2.76, 37.59], [9.96, 4.79, 36.66], [0.31, 3.26, 34.81], [1.32, 5.3, 33.91], [1.89, 3.76, 32.14], [10.0, 4.74, 31.04], [3.86, 7.84, 42.98], [4.88, 9.87, 42.28], [5.39, 8.35, 40.38], [6.4, 0.22, 39.45], [3.87, 7.84, 37.59], [4.88, 9.86, 36.66], [5.39, 8.35, 34.81], [6.4, 0.23, 33.87], [6.89, 8.84, 32.1], [4.89, 9.85, 31.0], [0.82, 6.82, 42.98], [1.83, 8.85, 42.28], [2.34, 7.33, 40.38], [3.36, 9.36, 39.45], [0.82, 6.82, 37.59], [1.84, 8.85, 36.66], [2.34, 7.34, 34.82], [3.35, 9.38, 33.91], [3.87, 7.9, 32.16], [1.82, 8.87, 31.08], [7.92, 5.81, 42.98], [8.94, 7.84, 42.28], [9.45, 6.32, 40.38], [0.31, 8.34, 39.45], [7.93, 5.81, 37.59], [8.94, 7.83, 36.66], [9.44, 6.31, 34.81], [0.3, 8.35, 33.9], [0.78, 6.84, 32.12], [8.92, 7.84, 31.01]], "relaxed_positions_A": [[8.84, 6.26, 7.42], [6.41, 3.89, 7.42], [5.58, 2.58, 8.63], [9.66, 7.57, 8.63], [2.54, 10.15, 9.18], [7.62, 5.08, 8.65], [1.37, 8.39, 9.32], [8.96, 3.63, 9.67], [6.27, 6.53, 9.66], [3.72, 1.76, 9.33], [8.68, 9.07, 9.69], [6.56, 1.08, 9.69], [6.18, 3.77, 10.27], [1.16, 1.14, 10.17], [9.04, 6.38, 10.27], [3.92, 9.01, 10.18], [7.53, 7.68, 10.93], [7.7, 2.47, 10.94], [2.54, 2.45, 11.09], [2.54, 7.7, 11.09], [5.19, 0.32, 11.04], [9.93, 4.76, 11.12], [10.04, 9.84, 11.04], [5.3, 5.39, 11.12], [9.04, 1.22, 12.04], [3.9, 3.89, 11.95], [6.19, 8.94, 12.04], [1.18, 6.27, 11.95], [3.56, 1.08, 12.34], [1.52, 9.07, 12.34], [6.69, 6.25, 12.47], [8.54, 3.91, 12.47], [3.91, 6.62, 12.29], [6.31, 1.55, 12.49], [8.92, 8.61, 12.49], [1.17, 3.53, 12.29], [2.54, 5.07, 13.2], [7.61, 0.0, 13.25], [9.8, 2.53, 13.57], [0.31, 7.62, 13.56], [5.43, 7.62, 13.57], [4.77, 2.53, 13.56], [7.61, 5.08, 13.95], [2.54, 0.0, 13.92], [6.28, 3.51, 14.67], [3.87, 8.58, 14.67], [1.2, 1.57, 14.67], [8.95, 6.64, 14.67], [6.64, 9.04, 14.76], [8.58, 1.11, 14.76], [3.51, 3.96, 14.76], [1.57, 6.19, 14.76], [1.11, 8.95, 15.13], [6.19, 6.28, 15.13], [3.96, 1.2, 15.13], [9.04, 3.87, 15.13], [2.54, 2.54, 16.1], [2.54, 7.61, 16.1], [7.61, 7.61, 16.1], [7.61, 2.54, 16.1], [0.0, 5.42, 16.1], [5.08, 9.81, 16.1], [5.08, 4.73, 16.1], [0.0, 0.34, 16.1], [3.96, 6.28, 17.07], [9.04, 8.95, 17.07], [1.11, 3.87, 17.07], [6.19, 1.2, 17.07], [8.58, 6.19, 17.44], [6.64, 3.96, 17.44], [1.57, 1.11, 17.44], [3.51, 9.04, 17.44], [8.95, 1.57, 17.53], [1.2, 6.64, 17.53], [3.87, 3.51, 17.53], [6.28, 8.58, 17.53], [7.61, 0.0, 18.3], [2.54, 5.08, 18.3], [4.73, 7.61, 18.64], [5.42, 2.54, 18.64], [0.34, 2.54, 18.64], [9.81, 7.61, 18.64], [2.54, 0.0, 18.98], [7.61, 5.08, 18.98], [1.2, 8.58, 19.75], [8.95, 3.51, 19.75], [6.28, 6.64, 19.75], [3.87, 1.57, 19.75], [1.57, 3.96, 19.84], [3.51, 6.19, 19.84], [8.58, 9.04, 19.84], [6.64, 1.11, 19.84], [6.19, 3.87, 20.21], [1.11, 1.2, 20.21], [9.04, 6.28, 20.21], [3.96, 8.95, 20.21], [7.61, 7.61, 21.18], [7.61, 2.54, 21.18], [2.54, 2.54, 21.18], [2.54, 7.61, 21.18], [5.08, 0.34, 21.18], [0.0, 4.73, 21.18], [0.0, 9.81, 21.18], [5.08, 5.42, 21.18], [9.04, 1.2, 22.15], [3.96, 3.87, 22.15], [6.19, 8.95, 22.15], [1.11, 6.28, 22.15], [3.51, 1.11, 22.51], [1.57, 9.04, 22.51], [6.64, 6.19, 22.51], [8.58, 3.96, 22.51], [3.87, 6.64, 22.6], [6.28, 1.57, 22.6], [8.95, 8.58, 22.6], [1.2, 3.51, 22.6], [2.54, 5.07, 23.33], [7.61, 10.15, 23.35], [9.84, 2.52, 23.71], [0.35, 7.62, 23.71], [5.38, 7.63, 23.73], [4.72, 2.52, 23.71], [7.6, 5.08, 24.08], [2.54, 10.14, 24.05], [6.25, 3.52, 24.97], [3.84, 8.57, 24.84], [1.24, 1.56, 24.79], [8.94, 6.66, 24.97], [6.58, 9.07, 24.89], [8.63, 1.09, 24.87], [3.47, 3.92, 24.84], [1.6, 6.21, 24.83], [1.07, 8.96, 25.25], [6.23, 6.27, 25.34], [4.02, 1.16, 25.25], [8.98, 3.88, 25.32], [2.64, 2.39, 26.31], [2.45, 7.73, 26.35], [7.62, 7.8, 26.21], [7.57, 2.36, 26.17], [0.12, 5.37, 26.11], [5.02, 9.8, 26.36], [4.91, 4.79, 26.15], [0.04, 0.33, 26.29], [3.97, 6.35, 27.2], [8.91, 9.09, 27.2], [1.12, 3.76, 27.1], [6.29, 1.1, 27.2], [1.54, 1.08, 27.56], [3.54, 9.02, 27.65], [8.89, 1.74, 27.7], [1.1, 6.57, 27.5], [3.91, 3.59, 27.57], [6.33, 8.47, 27.77], [7.61, 0.04, 28.45], [2.46, 5.05, 28.09], [4.65, 7.69, 28.8], [0.4, 2.46, 28.67], [0.03, 4.54, 29.5], [3.07, 6.09, 29.74], [5.9, 1.74, 42.98], [6.92, 3.77, 42.28], [7.43, 2.25, 40.38], [8.44, 4.28, 39.46], [5.91, 1.74, 37.6], [6.92, 3.77, 36.67], [7.43, 2.24, 34.81], [8.44, 4.27, 33.87], [8.91, 2.72, 32.07], [6.93, 3.76, 30.96], [2.86, 0.73, 42.98], [3.87, 2.76, 42.28], [4.38, 1.23, 40.38], [5.4, 3.26, 39.46], [2.86, 0.72, 37.6], [3.88, 2.75, 36.67], [4.39, 1.23, 34.82], [5.41, 3.25, 33.89], [5.9, 1.76, 32.03], [3.86, 2.77, 31.02], [9.96, 9.86, 42.98], [0.83, 1.74, 42.28], [1.34, 0.22, 40.38], [2.35, 2.25, 39.46], [9.97, 9.86, 37.6], [0.83, 1.74, 36.67], [1.33, 0.21, 34.82], [2.36, 2.23, 33.91], [2.88, 0.74, 32.06], [0.81, 1.71, 31.05], [6.92, 8.85, 42.98], [7.93, 0.73, 42.28], [8.44, 9.35, 40.38], [9.46, 1.23, 39.46], [6.92, 8.84, 37.6], [7.94, 0.72, 36.67], [8.44, 9.35, 34.81], [9.45, 1.22, 33.88], [9.95, 9.82, 32.05], [7.91, 0.68, 30.95], [4.89, 4.79, 42.98], [5.9, 6.82, 42.28], [6.41, 5.29, 40.38], [7.43, 7.32, 39.46], [4.89, 4.78, 37.6], [5.91, 6.81, 36.67], [6.42, 5.29, 34.81], [7.44, 7.31, 33.87], [7.93, 5.79, 32.03], [5.91, 6.82, 30.99], [1.84, 3.77, 42.98], [2.86, 5.8, 42.28], [3.37, 4.28, 40.38], [4.38, 6.31, 39.46], [1.85, 3.77, 37.6], [2.86, 5.8, 36.67], [3.37, 4.27, 34.81], [4.4, 6.32, 33.9], [4.94, 4.76, 32.09], [2.89, 5.85, 31.28], [8.95, 2.76, 42.98], [9.96, 4.79, 42.28], [0.32, 3.26, 40.38], [1.34, 5.29, 39.46], [8.95, 2.75, 37.6], [9.97, 4.78, 36.67], [0.32, 3.26, 34.81], [1.33, 5.3, 33.9], [1.88, 3.75, 32.1], [9.99, 4.72, 31.05], [3.87, 7.83, 42.98], [4.89, 9.86, 42.28], [5.4, 8.34, 40.38], [6.41, 0.22, 39.46], [3.88, 7.83, 37.6], [4.89, 9.86, 36.67], [5.41, 8.34, 34.81], [6.41, 0.22, 33.86], [6.92, 8.81, 32.05], [4.91, 9.85, 30.97], [0.83, 6.82, 42.98], [1.84, 8.85, 42.28], [2.35, 7.32, 40.38], [3.37, 9.35, 39.46], [0.83, 6.81, 37.6], [1.85, 8.84, 36.67], [2.35, 7.33, 34.81], [3.36, 9.37, 33.91], [3.89, 7.9, 32.11], [1.84, 8.88, 31.04], [7.93, 5.8, 42.98], [8.95, 7.83, 42.28], [9.46, 6.31, 40.38], [0.32, 8.34, 39.46], [7.94, 5.8, 37.6], [8.95, 7.83, 36.67], [9.46, 6.3, 34.81], [0.32, 8.33, 33.9], [0.78, 6.84, 32.08], [8.94, 7.84, 30.96]], "largest_force_eV_per_A": 0.04}, "notes_on_the_results": {"warnings": ["Alone, the slab of In₂O₃ has states deep in its gap, as a face that isn't fully reconstructed does. Its bare levels, the dipole and the work may therefore be far from a real surface's, and so may the line-up where the crystals hardly bond.", "The Fermi level has reached r²SCAN's own conduction band, whose carriers hold it back, so the barriers are less sure. The edges are read just behind the relaxed atoms.", "A negative barrier's size isn't reliable, since the edges were corrected after the charge had settled, and the k-mesh misses the band's extremum. It means that there is little or no barrier, and that the other is about the gap.", "The joined cell has rearranged, moving an atom of O in In₂O₃ by 1.7 Å, and another search could end elsewhere.", "The crystals have begun to react or mix, and the values include that. These atoms have lost at least half of their shortest bonds to their own crystal, and are bonded to the other: 1 O of In₂O₃ (from In to P)."]}, "run_times": ["structure search with the learned potential PET-MAD and D3 (260 atoms): 1,112 s on 16 vCPUs (AMD EPYC).", "r²SCAN+rVV10 potentials and edges of a bulk crystal in our DFT code (40 atoms): 42 s on 16 vCPUs (Intel Xeon).", "HSE06 band edges of a bulk crystal in our DFT code (40 atoms): 15 s on 60 vCPUs (AMD EPYC).", "r²SCAN+rVV10 relaxation of a slab in our DFT code, 5 runs (100 to 260 atoms): 86 to 1,343 s each on 16 vCPUs (AMD EPYC, Intel Xeon).", "r²SCAN+rVV10 single point of a slab in our DFT code, 2 runs (260 atoms): 546 to 712 s each on 60 vCPUs (Intel Xeon).", "r²SCAN+rVV10 single point of a slab in our DFT code, 3 runs (100 to 160 atoms): 34 to 237 s each on 16 vCPUs (AMD EPYC)."]}